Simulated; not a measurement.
{"material": "Fm-3m Ni(100) on P-31m BaSb₂O₆(10-12)", "family": "metals on semiconductors and insulators", "design": {"substrate": "BaSb2O6", "film": "Ni", "fit": 1}, "method": "One abrupt interface between two stoichiometric slabs in vacuum, at 0 K, with the film strained to the substrate. Each crystal was relaxed beforehand in r²SCAN+rVV10 in VASP. The learned potential PET-MAD ranked its faces and endings, and with D3 chose the arrangement, and but for a ferromagnet set the film's thinning and inner displacements and each slab's far face, which DFT holds as they are. r²SCAN+rVV10 in our DFT code (PAW, 480 eV, dipole correction) relaxed up to 6 Å on each side of the interface, and the same atoms of each slab alone, for up to three pairs of endings. The values are those of the pair with the highest work of separation less what its two cuts cost in the potential. Band edges are those of the unstrained bulk crystals in HSE06, plus any spin–orbit shift from r²SCAN in VASP, lined up by the atoms' potentials in each slab's middle, and followed to the interface along any field there.", "check_against_measurements": {"summary": "The barriers were compared with published measurements on 249 pairs, whatever face was measured and with a pair's two barriers related by its measured gap, and were 0.45 eV off for electrons and 0.53 for holes (root mean square), with the largest misses on wide gaps. Their differences between two substrates under one metal beat predicting none, though for electrons only narrowly without the gaps of over 5 eV, but those between two metals on one substrate didn't: they were 0.44 eV off against 0.38, though 70% of those measured at 0.2 eV or more had the right sign. The works were compared with those of 62 pairs, mostly from liquid drops on ceramics or glass and then raised by 28% (the median by which the solid metals' calculated surface energies exceed their liquids' measured surface tensions), and were 0.76 J/m² too high on average, most of all on nitrides, SiC and diamond, and their differences were worse than predicting none (1.04 against 0.54 J/m²). The dipole is unchecked. Where two metals' barriers were calculated to differ by 0.65 eV or more, the measured difference was typically a third of that, so a ranking of metals is the calculation's, and may not hold in real contacts. The 25 electron barriers that were calculated at 0.6 eV or less, with 1.5 eV or more for holes, were 0.5 eV too low on average. About a fifth of the library was added after this comparison: most of its magnets, ordered alloys and semimetals, every crystal of over 24 atoms, and those with Pr, Nd or a noble gas. Eleven electron barriers with those metals, seven of them Cr's, were then 0.77 eV off, or 0.43 without Cr on BN, which was 2.2 eV too low. Three more were stopped unfinished.", "properties": {"electron barrier": {"bar": "missed, with an error in a change of substrate of 0.63 eV, against a bar of 0.40 and 1.31 for predicting no change", "least_change_taken_as_resolved": "0.65 eV"}, "hole barrier": {"bar": "missed, with an error in a change of substrate of 0.80 eV, against a bar of 0.40 and 1.71 for predicting no change", "least_change_taken_as_resolved": "0.8 eV"}}, "failed": {"a barrier's change between two metals on one substrate": "an error of 0.44 eV, against a bar of 0.40 and 0.38 for predicting no change", "work of separation": "an error in a change of 1.04 J/m², against a bar of 0.45 and 0.54 for predicting no change"}}, "warnings": ["Nothing tests whether the two crystals would react, or whether this interface could be grown. Other faces, endings or oxygen contents can give very different values."], "caution": "Some of these results are doubtful; see the notes after them.", "substrate": {"formula": "BaSb2O6", "space_group": "P-31m", "lattice_lengths_A": [5.313, 5.313, 5.758], "face": "(10-12)", "cells_in_the_ending": 1, "outer_planes_before_relaxing": "SbO, O at 0.4 Å, BaO₂ at 1.0 Å, SbO at 1.6 Å", "hse06_gap_eV": 4.87, "spin_orbit_coupling_included": true, "bare_ionisation_energy_eV": 8.6, "bare_electron_affinity_eV": 3.73}, "film": {"formula": "Ni", "space_group": "Fm-3m", "lattice_lengths_A": [3.469, 3.469, 3.469], "face": "(100)", "cells_in_the_ending": 1, "outer_planes_before_relaxing": "Ni, Ni at 1.7 Å", "bare_work_function_eV": 5.11}, "fit": "10 cells of Ni(100) on 1 of BaSb₂O₆(10-12), with [01-3] along [1-210], in 57.7 Å² and 142 atoms; the film is strained by −1.0% and −3.1% in the plane and +2.3% along its normal", "values": {"electron_barrier_eV": 0.82, "hole_barrier_eV": 4.04, "work_of_separation_J_per_m2": 1.79, "shortest_distance_across_A": 1.97, "interface_dipole_eV": 0.56}, "standard_errors": {}, "definitions": {"electron_barrier_eV": "The substrate's conduction edge less the Fermi level.", "hole_barrier_eV": "The Fermi level less the substrate's valence edge.", "work_of_separation_J_per_m2": "The energy to part the interface into two relaxed slabs, with the film still strained.", "shortest_distance_across_A": "The shortest distance between an atom of the substrate and one of the film.", "interface_dipole_eV": "How far joining raises the film's levels against the substrate's, from where a common vacuum level puts them."}, "search": ["the learned potential PET-MAD, with D3's dispersion, relaxed 32 placings, and has a work of separation of 1.74 J/m² for this one", "BaSb₂O₆ ends, before relaxing and in one cell of its face, in SbO, O at 0.4 Å, BaO₂ at 1.0 Å, SbO at 1.6 Å", "in the search, ferromagnetic Ni kept its bulk's structure throughout"], "other_endings": [], "bonding": "shortest distance across 1.97 Å (Ni–O, the film's atom first); contacts within 1.17 times their covalent radii and 0.7 Å of both atoms' shortest: Ni–O 12.1 per nm² at 1.97–2.15 Å, Ni–Sb 3.5 per nm² at 2.47–2.48 Å, Ni–Ba 3.5 per nm² at 3.06–3.72 Å", "structure": {"cell_A": [[5.313, 0.0, 0.0], [0.0, 10.856, 0.0], [0.0, 0.0, 44.8]], "symbols": "O Sb O O Ba O O Sb O O Sb O O Ba O O Sb O O Sb O O Ba O O Sb O O Sb O O Ba O O Sb O O Sb O O Ba O O Sb O O Sb O O Ba O O Sb O O Sb O O Ba O O Sb O O Sb O O Ba O O Sb O Ni Ni Ni Ni Ni Ni Ni Ni Ni Ni Ni Ni Ni Ni Ni Ni Ni Ni Ni Ni Ni Ni Ni Ni Ni Ni Ni Ni Ni Ni Ni Ni Ni Ni Ni Ni Ni Ni Ni Ni Ni Ni Ni Ni Ni Ni Ni Ni Ni Ni Ni Ni Ni Ni Ni Ni Ni Ni Ni Ni Ni Ni Ni Ni Ni Ni Ni Ni Ni Ni", "substrate_atoms": 72, "positions_from_the_learned_potential_A": [[2.03, 0.11, 6.88], [2.52, 9.16, 7.43], [3.59, 7.87, 6.65], [4.27, 1.93, 7.68], [2.63, 5.61, 7.93], [1.2, 8.1, 8.2], [1.65, 2.9, 8.25], [2.66, 1.18, 8.51], [3.31, 10.13, 8.94], [4.7, 4.42, 9.2], [5.3, 2.48, 9.28], [1.02, 0.79, 9.58], [1.66, 5.81, 10.24], [0.09, 9.24, 10.29], [3.66, 1.75, 10.17], [4.28, 6.74, 10.77], [5.31, 5.03, 11.03], [0.61, 3.16, 11.09], [2.04, 8.22, 11.74], [2.66, 6.33, 11.87], [3.68, 4.64, 12.12], [4.29, 9.73, 12.66], [2.66, 2.21, 12.68], [1.02, 5.54, 12.69], [1.64, 10.63, 13.23], [2.66, 8.94, 13.49], [3.27, 7.04, 13.63], [4.7, 1.28, 14.17], [0.0, 10.24, 14.3], [1.02, 8.54, 14.56], [1.64, 2.77, 15.1], [0.0, 6.11, 15.12], [3.68, 9.44, 15.13], [4.29, 3.68, 15.67], [5.31, 1.98, 15.93], [0.61, 0.09, 16.07], [2.04, 5.18, 16.61], [2.66, 3.28, 16.74], [3.68, 1.59, 17.0], [4.29, 6.68, 17.55], [2.66, 10.01, 17.56], [1.02, 2.49, 17.57], [1.64, 7.58, 18.11], [2.66, 5.88, 18.37], [3.27, 3.99, 18.51], [4.7, 9.08, 19.05], [0.0, 7.18, 19.18], [1.02, 5.49, 19.45], [1.64, 10.58, 19.99], [0.0, 3.05, 20.0], [3.68, 6.39, 20.01], [4.28, 0.64, 20.52], [5.31, 9.78, 20.8], [0.63, 7.89, 20.95], [2.08, 2.2, 21.58], [2.66, 0.27, 21.6], [3.67, 9.41, 21.9], [4.31, 3.57, 22.69], [2.7, 6.94, 22.5], [0.99, 10.41, 22.39], [1.66, 4.49, 23.48], [2.65, 2.74, 23.44], [3.25, 0.84, 23.42], [4.59, 5.74, 24.38], [5.3, 3.9, 24.39], [0.99, 2.18, 24.39], [0.83, 8.13, 24.03], [5.22, 10.58, 24.64], [3.68, 3.04, 25.17], [3.79, 8.08, 25.99], [0.18, 7.13, 25.48], [0.63, 4.1, 26.4], [3.32, 1.46, 38.15], [4.92, 2.0, 36.38], [3.32, 1.46, 34.6], [4.92, 2.0, 32.83], [3.32, 1.46, 31.05], [4.92, 2.0, 29.28], [3.32, 1.46, 27.51], [4.38, 3.63, 38.15], [0.67, 4.18, 36.38], [4.38, 3.63, 34.6], [0.67, 4.18, 32.83], [4.38, 3.63, 31.05], [0.67, 4.18, 29.28], [4.38, 3.63, 27.51], [1.2, 2.55, 38.15], [2.79, 3.09, 36.38], [1.2, 2.55, 34.6], [2.79, 3.09, 32.83], [1.2, 2.55, 31.05], [2.79, 3.09, 29.28], [1.2, 2.55, 27.51], [3.32, 6.89, 38.15], [4.92, 7.43, 36.38], [3.32, 6.89, 34.6], [4.92, 7.43, 32.83], [3.32, 6.89, 31.05], [4.92, 7.43, 29.28], [3.32, 6.89, 27.51], [0.13, 5.8, 38.15], [1.73, 6.35, 36.38], [0.13, 5.8, 34.6], [1.73, 6.35, 32.83], [0.13, 5.8, 31.05], [1.73, 6.35, 29.28], [0.13, 5.8, 27.51], [2.26, 4.72, 38.15], [3.85, 5.26, 36.38], [2.26, 4.72, 34.6], [3.85, 5.26, 32.83], [2.26, 4.72, 31.05], [3.85, 5.26, 29.28], [2.26, 4.72, 27.51], [4.38, 9.06, 38.15], [0.67, 9.6, 36.38], [4.38, 9.06, 34.6], [0.67, 9.6, 32.83], [4.38, 9.06, 31.05], [0.67, 9.6, 29.28], [4.38, 9.06, 27.51], [1.2, 7.98, 38.15], [2.79, 8.52, 36.38], [1.2, 7.98, 34.6], [2.79, 8.52, 32.83], [1.2, 7.98, 31.05], [2.79, 8.52, 29.28], [1.2, 7.98, 27.51], [0.13, 0.38, 38.15], [1.73, 0.92, 36.38], [0.13, 0.38, 34.6], [1.73, 0.92, 32.83], [0.13, 0.38, 31.05], [1.73, 0.92, 29.28], [0.13, 0.38, 27.51], [2.26, 10.15, 38.15], [3.85, 10.69, 36.38], [2.26, 10.15, 34.6], [3.85, 10.69, 32.83], [2.26, 10.15, 31.05], [3.85, 10.69, 29.28], [2.26, 10.15, 27.51]], "relaxed_positions_A": [[2.03, 0.11, 6.88], [2.52, 9.16, 7.43], [3.59, 7.87, 6.65], [4.27, 1.93, 7.68], [2.63, 5.61, 7.93], [1.2, 8.1, 8.2], [1.65, 2.9, 8.25], [2.66, 1.18, 8.51], [3.31, 10.13, 8.94], [4.7, 4.42, 9.2], [5.3, 2.48, 9.28], [1.02, 0.79, 9.58], [1.66, 5.81, 10.24], [0.09, 9.24, 10.29], [3.66, 1.75, 10.17], [4.28, 6.74, 10.77], [5.31, 5.03, 11.03], [0.61, 3.16, 11.09], [2.04, 8.22, 11.74], [2.66, 6.33, 11.87], [3.68, 4.64, 12.12], [4.29, 9.73, 12.66], [2.66, 2.21, 12.68], [1.02, 5.54, 12.69], [1.64, 10.63, 13.23], [2.66, 8.94, 13.49], [3.27, 7.04, 13.63], [4.7, 1.28, 14.17], [0.0, 10.24, 14.3], [1.02, 8.54, 14.56], [1.64, 2.77, 15.1], [0.0, 6.11, 15.12], [3.68, 9.44, 15.13], [4.29, 3.68, 15.67], [5.31, 1.98, 15.93], [0.61, 0.09, 16.07], [2.04, 5.18, 16.61], [2.66, 3.28, 16.74], [3.68, 1.59, 17.0], [4.29, 6.68, 17.55], [2.66, 10.01, 17.56], [1.02, 2.49, 17.57], [1.64, 7.58, 18.11], [2.66, 5.88, 18.37], [3.27, 3.99, 18.51], [4.7, 9.08, 19.05], [0.0, 7.18, 19.18], [1.02, 5.49, 19.45], [1.64, 10.58, 19.99], [0.0, 3.05, 20.0], [3.68, 6.39, 20.01], [4.29, 0.62, 20.5], [5.32, 9.78, 20.8], [0.64, 7.89, 20.94], [2.13, 2.2, 21.56], [2.67, 0.28, 21.59], [3.68, 9.42, 21.89], [4.35, 3.56, 22.66], [2.72, 6.98, 22.57], [1.01, 10.41, 22.38], [1.73, 4.5, 23.4], [2.7, 2.76, 23.41], [3.29, 0.86, 23.4], [4.7, 5.79, 24.3], [5.37, 3.95, 24.34], [1.04, 2.21, 24.32], [0.86, 8.17, 24.06], [5.27, 10.62, 24.66], [3.74, 3.11, 25.15], [3.81, 8.1, 25.88], [0.2, 7.17, 25.51], [0.64, 4.11, 26.3], [3.3, 1.44, 38.15], [4.89, 1.98, 36.38], [3.3, 1.44, 34.6], [4.89, 1.98, 32.83], [3.3, 1.46, 31.06], [4.88, 2.01, 29.27], [3.29, 1.35, 27.58], [4.36, 3.61, 38.15], [0.64, 4.16, 36.38], [4.36, 3.61, 34.6], [0.64, 4.16, 32.83], [4.36, 3.62, 31.05], [0.63, 4.14, 29.28], [4.22, 3.49, 27.2], [1.17, 2.53, 38.15], [2.77, 3.07, 36.38], [1.17, 2.53, 34.6], [2.77, 3.07, 32.83], [1.17, 2.54, 31.05], [2.78, 3.08, 29.23], [1.19, 2.5, 27.46], [3.3, 6.87, 38.15], [4.89, 7.41, 36.38], [3.3, 6.87, 34.6], [4.89, 7.41, 32.83], [3.3, 6.86, 31.05], [4.87, 7.37, 29.25], [3.27, 6.89, 27.41], [0.11, 5.78, 38.15], [1.7, 6.33, 36.38], [0.11, 5.78, 34.6], [1.7, 6.33, 32.83], [0.11, 5.77, 31.04], [1.73, 6.33, 29.29], [0.11, 5.74, 27.53], [2.24, 4.7, 38.15], [3.83, 5.24, 36.38], [2.24, 4.7, 34.6], [3.83, 5.24, 32.83], [2.24, 4.69, 31.04], [3.81, 5.22, 29.22], [2.25, 4.74, 27.48], [4.36, 9.04, 38.15], [0.64, 9.58, 36.38], [4.36, 9.04, 34.6], [0.64, 9.58, 32.83], [4.36, 9.03, 31.07], [0.62, 9.57, 29.32], [4.34, 9.14, 27.47], [1.17, 7.96, 38.15], [2.77, 8.5, 36.38], [1.17, 7.96, 34.6], [2.77, 8.5, 32.83], [1.17, 7.94, 31.05], [2.78, 8.5, 29.3], [1.17, 7.98, 27.63], [0.11, 0.36, 38.15], [1.7, 0.9, 36.38], [0.11, 0.36, 34.6], [1.7, 0.9, 32.83], [0.11, 0.36, 31.06], [1.7, 0.94, 29.29], [0.11, 0.38, 27.66], [2.24, 10.13, 38.15], [3.83, 10.67, 36.38], [2.24, 10.13, 34.6], [3.83, 10.67, 32.83], [2.24, 10.13, 31.07], [3.81, 10.66, 29.32], [2.17, 10.14, 27.61]], "largest_force_eV_per_A": 0.073}, "notes_on_the_results": {"known_limit": "The crystals have begun to react or mix, which the values include, where atoms have lost at least half of their shortest bonds to their own crystal and are bonded to the other: 1 O of BaSb₂O₆ (from Sb to Ni). Against measurements of liquid metals on crystals with a gap, this method's works of separation did worse than predicting no change. They are those of ideal, clean faces, and can be many times the measured ones, above all on diamond, SiC and nitrides.", "warnings": ["The interface has rearranged, moving an atom of O in BaSb₂O₆ by 1.3 Å. The work includes that, and another search could end elsewhere."]}, "run_times": ["structure search with the learned potential PET-MAD and D3 (142 atoms): 457 s on 16 vCPUs (AMD EPYC).", "r²SCAN+rVV10 potentials and edges of a bulk crystal in our DFT code (9 atoms): 5 s on 16 vCPUs (AMD EPYC).", "HSE06 band edges of a bulk crystal in our DFT code (9 atoms): 8 s on 16 vCPUs (AMD EPYC).", "r²SCAN+rVV10 relaxation of a slab in our DFT code, 3 runs (70 to 142 atoms): 55 to 1,783 s each on 16 vCPUs (AMD EPYC).", "r²SCAN+rVV10 single point of a slab in our DFT code (142 atoms): 632 s on 60 vCPUs (AMD EPYC).", "r²SCAN+rVV10 single point of a slab in our DFT code, 2 runs (70 to 72 atoms): 64 to 68 s each on 16 vCPUs (AMD EPYC)."]}